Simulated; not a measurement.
{"formula": "Ba5Si3F", "space_group": "I4/mcm", "property": "Bader charges", "method": {"name": "r²SCAN, with Bader's analysis of the density", "program": "our DFT code", "known_error": "In our tests on over 100 crystals, our DFT code's and VASP's mean charges of an element differed by 0.01 e in the median, and by about 0.3 e at most, in perchlorates, where our DFT code's match a calculation with all the electrons."}, "notes": ["Sites are numbered by element in the order of the structure's list, and are given only where an element's atoms differ by 0.05 e or more.", "A Bader charge is not an oxidation state: in a salt it's usually smaller, and in an alloy it also counts how the atoms share the space.", "Our own script averages the atoms' charges, and gives any maximum of the density on a bond between two like atoms of a non-metal or metalloid to those atoms.", "Electrons between the atoms, as in an electride, count as an atom's unless the density has a maximum there."], "structure": {"cell": {"a": 8.478, "c": 16.565}, "sites": [["Ba", "4c", 0, 0, 0], ["Ba", "16l", 0.1719, 0.6719, 0.1498], ["Si", "4a", 0, 0, 0.25], ["Si", "8h", 0.4004, 0.9004, 0], ["F", "4b", 0, 0.5, 0.25]], "relaxed_in": "r²SCAN", "starting_structure": "a guess, made by putting other elements into a known structure and scaling its cell"}, "values": {"mean_charges_e": {"Ba": 1.2, "Si": -1.7, "F": -0.89}, "charges_of_unlike_sites_e": {"Ba1": 1.11, "Ba2": 1.22, "Si1": -2.13, "Si2": -1.48}, "mean_basin_volumes_Å3": {"Ba": 30.6, "Si": 42.9, "F": 16.1}}, "ground_state": {"method": "r²SCAN", "program": "our DFT code", "energy_above_hull_meV_per_atom": 19, "magnetic_order": "none"}, "run_times": {"this_property": ["Our DFT code, r²SCAN single point with Bader charges (18 atoms, 147 k-points): 12 s on 16 vCPUs (AMD EPYC)."]}}